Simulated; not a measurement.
{"reaction": "Sn(CH3)(NH2)3 + NH3 → Sn(NH2)4 + CH4", "what": "Protolysis in the gas: the NH2 of NH3 takes the place of CH3 on Sn, and that leaves with its H.", "about": "One reaction of two uncharged molecules in the gas. The first is a precursor for atomic layer or chemical vapour deposition, a fragment of one or the product of its earlier exchanges, and the other a co-reactant, etchant, by-product or radical that it may meet. Such reactions run where doses overlap, and are only analogues of those on a surface. The reaction was listed by rule, so the same pair may react faster in another way, and its molecules may never have been made. Each is taken as a monomer, though some, such as BH3 and many of Al's, dimerise. Formulas show which atoms are joined, and no multiple bonds.", "method": {"program": "PySCF 2.15.1, in Gaussian basis sets with density fitting. Elements beyond Kr have scalar-relativistic core potentials, and lighter ones no relativity.", "search": "The learned potential OrbMol-v2 searched each molecule's shapes, conformers and spins. It sought the path from random guesses with the bonds half made, and by drawing the free molecules together, and followed each saddle down on both sides. Isomers of one complex are taken to interconvert freely.", "structures": "The lowest few forms of each molecule and the lowest path's saddles were relaxed in ωB97X-D3(BJ), in def2-TZVP with def2-SVP on C and H. So were that path's intermediates, and the reactants' complex and the deepest one where the potential binds them by over 34 kJ/mol, in one whole spin. That functional also gave the harmonic vibrations (by finite differences), the dipoles, the Mayer bond orders and the Hirshfeld charges, whose free atoms are spherical, spin-restricted Hartree–Fock ones.", "energies": "Single points on those structures in def2-TZVPD, with no counterpoise correction. ωB97M-V is the main method, and each molecule has the spin that is lowest in it. Open shells are unrestricted, and so is a singlet saddle, pair's complex or molecule with a partly filled d shell, where ωB97X-D3(BJ) finds that lower. Those states were tested for stability only in that functional, from which the others start. The d⁰ molecules of Cr, Ru and Os were tested too, unless a doubt says otherwise, but are taken as open shells only where all four functionals prefer that by 8 kJ/mol or more, since exact exchange favours it. Other singlet molecules are restricted and untested. r²SCAN has no exact exchange, and usually puts barriers too low. Spin–orbit coupling is left out, but for the levels of free O, OH and halogen atoms, which are from separate first-order PBE0 runs in our DFT code.", "CCSD(T)": "On restricted Hartree–Fock orbitals with a frozen core, in def2-TZVPP, plus MP2's change on going to def2-QZVPP. It isn't extrapolated to a complete basis. Transition metals' outer s and p shells, and the d shells of Ga to Br and In to I, are correlated in these valence bases with no counterpoise correction, which overbinds their saddles and complexes (by up to 26 kJ/mol, or 39%, in a few tests in MP2).", "thermal_terms": "Ideal gases at 1 bar, of rigid rotors with unscaled harmonic vibrations, each in one conformer. The entropy of modes under about 100 cm⁻¹ is damped by Grimme's formula. All the methods share these terms.", "rates": "Transition-state theory from the free reactants over each saddle, with Eckart's tunnelling. That is in series with their meeting, as hard spheres 5 Å across, and with the products' parting, by detailed balance with such a meeting (or for a single product, with its falling apart at kT/h). They're forward rates, in the limit of high pressure, with any complex in a steady state. An error of 10 kJ/mol changes one eightfold at 300 °C. The shared entropies' error can be tenfold too, and isn't in the spread."}, "known_errors": ["Against measurements on small molecules, ωB97M-V missed three of our five marks. Its reaction enthalpies are off by 7 kJ/mol on average (8%) in 27 cases with no transition metal, which passed, and by 20 (24%) in 14 with one, which missed. Its 16 rates of abstraction are off threefold on average, which passed. Its 12 other rates are off twentyfold, and their changes between like cases by 106%, which missed. The worst are its only two of transition metals: Ti(NMe2)4 with NH3 is ten million times too slow, for no known reason, and Fe(CO)4 with H2, which changes spin, 20,000 times too fast. Its 20 activation energies are off by 7 kJ/mol (42%), which missed. In that order CCSD(T), which lacks that Ti case, is off by 6%, 16%, elevenfold, eightfold and 21%. Four more cases have no calculated rate. Nearly all the rates are of silanes and germanes, and none is of Mo, W, Ru, Rh or Ir, nor of an exchange between centres, a silylation, an addition to an oxo or a transfer of O.", "In 47 random cases with a rate, most of them small, a separate search from other random starts gave one over ten times higher in 1 (2%), by 300,000 times, and over ten times lower in 2.", "DFT refines only the potential's lowest saddle for a stage, unless that fails. "], "molecules": {"Sn(CH3)(NH2)3": {"spin": "singlet", "reacting_bonds": ["Sn–C 2.12 Å, order 1.05"], "charges_e": ["Sn +0.64"], "dipole_D": 1.35, "symmetry_number": 1}, "NH3": {"spin": "singlet", "reacting_bonds": ["H–N 1.01 Å, order 1.00"], "dipole_D": 1.7, "symmetry_number": 3}, "Sn(NH2)4": {"spin": "singlet", "reacting_bonds": ["Sn–N 2.01 Å, order 0.99"], "charges_e": ["Sn +0.68"], "dipole_D": 0.04, "symmetry_number": 4}, "CH4": {"spin": "singlet", "reacting_bonds": ["H–C 1.10 Å, order 1.00"], "dipole_D": 0.0, "symmetry_number": 12}}, "reaction_enthalpy_at_298_K_kJ_mol": {"ωB97M-V": -23.7, "PW6B95-D3(BJ)": -24.4, "PBE0-D3(BJ)": -21.1, "r²SCAN-D4": -26.5, "CCSD(T)": -23.9, "range": "5.4 kJ/mol, 23% of their mean size", "signs": "agree"}, "of_which_zero_point_kJ_mol": 0.3, "reaction_entropy_at_298_K_J_mol_K": -27.3, "ωB97M-V_reaction_free_energy_at_1_bar_kJ_mol": {"100 °C": -13.9, "200 °C": -11.7, "300 °C": -9.6, "400 °C": -7.6}, "paths": [{"whole_spin": "singlet", "tries": 224, "path": "The lowest found. A lower one may exist.", "stages": [{"saddle_between": "the reactants' complex and the products' complex, by descents on the potential, whose saddle is like this one", "imaginary_mode_cm-1": "1468i", "enthalpy_over_the_free_reactants_at_298_K_kJ_mol": {"ωB97M-V": 150.3, "PW6B95-D3(BJ)": 151.3, "PBE0-D3(BJ)": 139.6, "r²SCAN-D4": 129.8, "CCSD(T)": 151.1, "range": "21.5 kJ/mol, 15% of their mean size", "signs": "agree"}, "of_which_zero_point_kJ_mol": -3.4, "entropy_at_298_K_J_mol_K": -166.8, "parting": ["Sn–C 2.58 Å, order 0.51", "H–N 1.23 Å, order 0.49"], "forming": ["Sn–N 2.15 Å, order 0.56", "H–C 1.51 Å, order 0.45"], "charge_on_the_first_reactants_atoms_e": -0.1, "structure_Å": "Sn 0.00 0.00 0.00; C 2.22 0.98 0.84; H 2.75 1.82 0.35; H 2.65 0.06 0.40; H 2.54 0.97 1.90; N 0.29 -1.39 1.42; H -0.12 -2.29 1.20; H 1.24 -1.52 1.73; N -1.84 -0.63 -0.59; H -2.50 -0.84 0.15; H -2.31 -0.04 -1.28; N 0.73 0.41 -1.83; H 1.73 0.49 -1.89; H 0.39 -0.21 -2.55; N -0.32 1.88 1.00; H -0.83 1.86 1.87; H -0.63 2.66 0.43; H 0.89 1.66 1.04"}]}], "rates": {"°C": [100, 200, 300, 400], "log10_rate_constant_cm3_per_molecule_and_s": {"ωB97M-V": [-35.3, -31.0, -28.1, -26.0], "PW6B95-D3(BJ)": [-35.5, -31.1, -28.2, -26.1], "PBE0-D3(BJ)": [-33.8, -29.9, -27.1, -25.1], "r²SCAN-D4": [-32.5, -28.8, -26.2, -24.4], "CCSD(T)": [-35.5, -31.1, -28.2, -26.0], "range": [3.0, 2.3, 2.0, 1.7]}, "ωB97M-V_log10_chance_per_collision": [-26.1, -21.8, -18.9, -16.9], "ωB97M-V_limited_at_300_°C_by": "a saddle", "ωB97M-V_tunnelling_factor_at_the_highest_saddle": [6.4, 2.7, 1.9, 1.6]}, "run_times": ["search over shapes, conformers and spins, with the learned potential OrbMol-v2, 4 runs (4 to 14 atoms): 9 to 77 s each on 4 vCPUs (AMD EPYC, Intel Xeon).", "ωB97X-D3(BJ) relaxations and vibrations, and single points in four functionals, in PySCF, 2 runs (13 to 14 atoms): 579 to 711 s each on 8 vCPUs (AMD EPYC, Intel Xeon).", "ωB97X-D3(BJ) relaxations and vibrations, and single points in four functionals, in PySCF, 2 runs (4 to 5 atoms): 15 to 16 s each on 4 vCPUs (AMD EPYC).", "search for a reaction's path, with the learned potential OrbMol-v2, 2 runs (18 atoms): 318 to 662 s each on 16 vCPUs (AMD EPYC, Intel Xeon).", "ωB97X-D3(BJ) saddle search and vibrations, and single points in four functionals, in PySCF (18 atoms): 1,068 s on 8 vCPUs (AMD EPYC).", "CCSD(T) in a triple-zeta basis, and MP2 in that and a quadruple-zeta one, in PySCF, 3 runs (13 to 18 atoms): 1,093 to 4,602 s each on 16 vCPUs (AMD EPYC).", "CCSD(T) in a triple-zeta basis, and MP2 in that and a quadruple-zeta one, in PySCF, 2 runs (4 to 5 atoms): 7 to 8 s each on 4 vCPUs (AMD EPYC)."]}